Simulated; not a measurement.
{"formula": "CaSnB", "space_group": "P-6m2", "property": "orbital make-up of the electronic states", "method": {"name": "r²SCAN, with Löwdin's projections of the states", "program": "our DFT code", "known_error": "In our tests on 61 crystals, our DFT code and VASP agreed within 0.05 eV on a centre and 1 point on a share nine times in ten, but another choice of orbitals often changes a share by 10 to 60% of itself, and typically moves a centre by 0.1 eV, or by 0.3 for an early metal's d and 0.7 for a metal's p."}, "notes": ["Our DFT code projects the states on free atoms' orbitals, made orthogonal by Löwdin's method, and our own script averages over energy, so counts and shares are approximate.", "A shell's centre is the mean energy of the middle 80% of its filled states, over all its element's atoms, and its marks are the means around their 10% and 90% points. Its count includes its share of the bonds, so a formally empty shell has one too.", "Energies are from the Fermi level, and states are counted down to −17 eV. A shell may have gaps between its marks, so its centre is a mean and needn't be a level. Weight in a distant band can pull a mark far out, and the centre too.", "Densities of states are of both spins, and are converged to about 5%, except beside narrow peaks and in dips. Those at the Fermi level are averaged over about 0.1 eV, so beside a steep edge they take in its tail.", "The rest of the states lies in shells that aren't named, such as most elements' outer s, or in no orbital, as between the atoms. Most metals' empty p shells aren't projected on, so their neighbours' counts and shares take in part of that weight.", "The empty d shell of Ca is projected on for the shares, and not for the counts.", "The d shell of Ca is wide enough to take in part of the neighbours' states, so its weight at the Fermi level can be too high.", "These states are calculated without spin–orbit coupling, which would split Sn 5p."], "structure": {"cell": {"a": 3.933, "c": 4.505}, "sites": [["Ca", "1a", 0, 0, 0], ["B", "1d", "1/3", "2/3", 0.5], ["Sn", "1f", "2/3", "1/3", 0.5]], "relaxed_in": "r²SCAN", "starting_structure": "a guess, made by putting other elements into a known structure and scaling its cell"}, "values": {"filled_shells": {"B 2p": {"electrons_per_atom": 3.0, "centre_eV": -3.42, "lower_mark_eV": -7.9, "upper_mark_eV": -1.0}, "Sn 5s": {"electrons_per_atom": 1.2, "centre_eV": -9.08, "lower_mark_eV": -11.2, "upper_mark_eV": -5.1}, "Sn 5p": {"electrons_per_atom": 3.0, "centre_eV": -3.83, "lower_mark_eV": -8.2, "upper_mark_eV": -1.5}}, "states_at_the_fermi_level_per_eV_per_atom": 0.31, "mean_states_per_eV_per_atom_in_ranges_from_the_fermi_level": {"−1.5 to 0 eV": 0.23, "−0.3 to 0 eV": 0.29, "0 to 0.3 eV": 0.34, "0 to 1.5 eV": 0.31}, "shares_at_the_fermi_level_percent": {"Ca 3d": 49, "B 2p": 24, "Sn 5p": 15, "Sn 5s": 2, "the rest": 11}, "states_at_the_fermi_level_per_eV_per_atom_of_its_element": {"Ca 3d": 0.45, "B 2p": 0.22, "Sn 5s": 0.016, "Sn 5p": 0.14}}, "ground_state": {"method": "r²SCAN", "program": "our DFT code", "energy_above_hull_meV_per_atom": 533, "magnetic_order": "none"}, "notes_on_the_results": {"notes": ["Within 1.5 eV of the Fermi level the density of states, per eV and atom and averaged over about 0.1 eV, is highest (0.44) at the upper end of that range. Within 1.5 eV of the Fermi level it is lowest (0.18) at −0.95 eV."]}, "run_times": {"this_property": ["Our DFT code, r²SCAN single point with density of states, 2 runs (3 atoms, 800 k-points, 5,415-point k-mesh for the density of states): 22 to 23 s each on 4 vCPUs (AMD EPYC).", "Of these, the runs added for the analysis of the shells (methods run: r²SCAN) used 92 vCPU-seconds.", "Of these, the runs added for the analysis of the Fermi level (methods run: r²SCAN) used 88 vCPU-seconds.", "A calculation may also rest on runs that weren't added for it."]}}